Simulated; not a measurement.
{"formula": "RbNpPo2", "space_group": "R-3m", "property": "effective masses", "method": {"name": "r²SCAN+rVV10 without spin–orbit coupling or phonons, as the bare bands' conductivity masses, averaged over each edge's carriers at 300 K", "program": "The DFT code and BoltzTraP2 26.3.1", "known_error": "We have no test on magnets or on f bands, whose masses depend strongly on the functional."}, "notes": ["A carrier's mass is the harmonic mean over directions.", "The distance to the next band is the least at one k-point, among the states within 0.1 eV of the edge.", "The masses are averaged over magnetic domains.", "The moments are held in their order, which a real crystal may have lost at 300 K. Another order, even of nearly the same energy, can halve or double a heavy mass.", "In reality an actinide's 5f bands are much changed by spin–orbit coupling and by correlation, which are left out, so the figures for any edge that is made of them are only a rough guide.", "The remaining notes are on the crystal's structure and ground state.", "Three compounds that might be among its lowest competing phases, Np₅Po₃ (structure by analogy, space group P6_3/mcm, with 16 atoms in its primitive cell), Np₃Po₄ (structure by analogy, space group I-43d, with 14 atoms in its primitive cell) and Np₂Po₃ (structure by analogy, space group I-42d, with 40 atoms in its primitive cell), went uncalculated, so the energy above the hull may be too low.", "Nearly all the compounds of Po from which the hull is built are copies of like elements' compounds, so a missing competing phase is likelier than usual.", "A partly filled 5f shell has several states in r²SCAN, and a calculation can end in one that is up to 0.1 eV per atom above the lowest, with another gap and another ranking of the magnetic orders.", "The ground state's moments on neptunium are the spins alone, without the orbital moments that spin–orbit coupling brings. The real moments on neptunium, and their order, may be quite different, or they may vanish.", "The ground state leaves out spin–orbit coupling, which may narrow or close its gap.", "With moments on an open 5f shell, the gap in r²SCAN+rVV10 was typically one to two thirds of HSE06's in our tests, both without spin–orbit coupling, which may narrow them.", "r²SCAN+rVV10 can choose the wrong magnetic order, or give one to a crystal that really has none."], "caution": "The crystal's structure or ground state is in some doubt; see the notes after the results.", "structure": {"cell": {"a": 4.713, "c": 25.816}, "sites": [["Rb", "3a", 0, 0, 0], ["Np", "3b", 0, 0, 0.5], ["Po", "6c", 0, 0, 0.2364]], "relaxed_in": "r²SCAN+rVV10", "starting_structure": "a guess, made by putting other elements into another crystal's structure, with its cell estimated from like compounds, by learned potentials and a fit to DFT's volumes"}, "values": {"electron_mass_mₑ": 0.63, "electron_masses_by_direction_mₑ": {"in the ab plane": 0.52, "along c": 1.1}, "electron_density_of_states_mass_mₑ": 1.1, "effective_density_of_conduction_states_at_300_K_per_cm3": 3e+19, "distance_to_the_next_conduction_band_of_its_spin_eV": 0.01, "hole_mass_mₑ": 0.63, "hole_masses_by_direction_mₑ": {"in the ab plane": 0.43, "along c": 6.6}, "hole_density_of_states_mass_mₑ": 1.5, "effective_density_of_valence_states_at_300_K_per_cm3": 4.6e+19, "distance_to_the_next_valence_band_of_its_spin_eV": 0.03}, "ground_state": {"method": "r²SCAN+rVV10", "program": "dft", "energy_above_hull_meV_per_atom": 0, "magnetic_order": "antiferromagnetic"}, "notes_on_the_results": {"notes": ["The magnetic cell is twice as large as the crystal's primitive cell. That folds the bands, so the next band can be the same one, brought from another wavevector.", "The remaining notes are on the crystal's structure and ground state.", "In its magnetic order, a distortion strains the crystal by up to 0.3%, which is averaged out in the structure that is given."]}, "run_times": {"this_property": ["r²SCAN+rVV10 single point with band energies, 6 runs (8 atoms, 120 k-points, spin-polarised): from 25 s (bands at 52 k-points) to 2.8 min (bands at 286 k-points) on 16 vCPUs, summing to 6.7 min.", "BoltzTraP2, band interpolation and Boltzmann transport (8 atoms, 14 bands, 815 irreducible k-points): 25 s on 4 vCPUs (AMD EPYC).", "Together these used 1.8 vCPU-hours."]}}